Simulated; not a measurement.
{"material": "I-42d CuBS₂(101) on P3₂21 SiO₂(10-10)", "family": "junctions of semiconductors and insulators", "design": {"substrate": "SiO2", "film": "CuBS2", "fit": 1}, "method": "One abrupt interface between two stoichiometric slabs in vacuum, at 0 K, with the film strained to the substrate. Indices are on the axes of each space group's standard setting. Each crystal was relaxed beforehand in r²SCAN+rVV10 in VASP. The learned potential PET-MAD ranked its faces and endings, and with D3 chose the arrangement, and but for magnetic metals and some other magnets set the film's thinning and inner displacements and each slab's far face, which DFT holds as they are. r²SCAN+rVV10 in our DFT code (PAW, 480 eV, dipole correction) relaxed up to 6 Å on each side of the interface, and the same atoms of each slab alone, for up to three pairs of endings. The values are those of the pair whose joined cell has the lowest energy in that DFT, once their unlike far faces are allowed for. The joined cells have the same atoms, and what one far face costs more than another is taken from single points of the same method, on slabs as wide as one repeat of the ending, which have those far faces, as the potential relaxed them, under the same top. A pair whose interface has other shares of the elements can't be compared in that way. It is placed by its work of separation less the cost of its two cuts, which is the potential's with the bare slabs' gain in DFT taken off, against a pair that differs from it in nothing else, and where two do, against the one that puts it further forward. Band edges are those of the unstrained bulk crystals in HSE06, plus any spin–orbit shift, lined up by the atoms' potentials in each slab's middle, and followed to the interface along any field there. The spin–orbit shifts of CuBS₂ are from r²SCAN in VASP.", "check_against_measurements": {"summary": "The valence offsets were compared with published measurements on 103 pairs, whatever face was measured, and the conduction offsets on 40, many of them derived from measured gaps. They were 0.91 and 0.93 eV off (root mean square). Half of the valence offsets were within 0.38 eV, but 19 missed by over 1 eV, and the worst by 3.9 eV. Sorted afterwards, those with a face that is said to be made neutral by a partly filled plane, or with a warning of a field, did no better than predicting no change, and those with a gap of over 6 eV were about 1.2 eV off. The work and the dipole are unchecked. About a fifth of the library was added after this comparison: most of its magnets, ordered alloys and semimetals, every crystal of over 24 atoms, and those with Pr, Nd or a noble gas.", "properties": {"valence offset": {"bar": "missed, with a mean error in a change of 0.92 eV, against a bar of 0.35 and 1.76 for predicting no change", "least_change_taken_as_resolved": "0.95 eV"}, "conduction offset": {"bar": "missed, with a mean error in a change of 0.70 eV, against a bar of 0.35 and 1.42 for predicting no change", "least_change_taken_as_resolved": "0.95 eV"}}}, "known_limit": "Our DFT code often warns that a k-mesh, which is shifted off Γ, lacks the crystal's symmetry. For 107 bulk crystals with that warning, the HSE06 gaps were within 0.1 eV of VASP's. Its effect on the slabs is untested.", "warnings": ["Nothing tests how far the two crystals would react in time, or whether this interface could be grown. Other faces, endings or oxygen contents can give very different values."], "caution": "Some of these results are doubtful; see the notes after them.", "substrate": {"formula": "SiO2", "space_group": "P3_221", "lattice_lengths_A": [4.874, 4.874, 5.383], "face": "(10-10)", "cells_in_the_ending": 1, "outer_planes_before_relaxing": "O, Si at 0.6 Å, O at 1.1 Å, O at 1.7 Å", "on_the_relaxed_bare_face": "each element's outermost atom lies at a depth of 0.0 Å for O and 0.9 Å for Si", "hse06_gap_eV": 7.86, "r2scan_rvv10_gap_without_spin_orbit_coupling_eV": 6.59, "spin_orbit_coupling_included": false, "bare_ionisation_energy_eV": null, "bare_electron_affinity_eV": null}, "film": {"formula": "CuBS2", "space_group": "I-42d", "lattice_lengths_A": [4.974, 4.974, 9.012], "face": "(101)", "cells_in_the_ending": 1, "outer_planes_before_relaxing": "S, B at 0.3 Å, S at 0.9 Å, B at 1.4 Å", "on_the_relaxed_bare_face": "each element's outermost atom lies at a depth of 0.0 Å for S, 0.8 Å for B and 2.3 Å for Cu", "note": "The lattice lengths are the unstrained crystal's, and the bare levels the strained film's.", "hse06_gap_eV": 2.74, "r2scan_rvv10_gap_without_spin_orbit_coupling_eV": 1.91, "spin_orbit_coupling_included": true, "bare_ionisation_energy_eV": 6.45, "bare_electron_affinity_eV": 3.72}, "fit": "2 cells of CuBS₂(101) on 2 of SiO₂(10-10), in 52.5 Å² and 170 atoms; the film is strained by +4.6% and −2.0% in the plane and −0.3% along its normal", "values": {"valence_offset_eV": 3.7, "conduction_offset_eV": -1.43, "work_of_separation_J_per_m2": null, "shortest_distance_across_A": 1.33, "interface_dipole_eV": null, "alignment": "straddling (type I), with the lower conduction edge in CuBS₂ and the higher valence edge in CuBS₂"}, "standard_errors": {}, "definitions": {"valence_offset_eV": "The film's valence edge less the substrate's.", "conduction_offset_eV": "The film's conduction edge less the substrate's.", "work_of_separation_J_per_m2": "The energy to part the interface into two relaxed slabs, with the film still strained.", "shortest_distance_across_A": "The shortest distance between an atom of the substrate and one of the film.", "interface_dipole_eV": "How far joining raises the film's levels against the substrate's, from where a common vacuum level puts them."}, "search": ["SiO₂ ends, before relaxing and in one cell of its face, in O, Si at 0.6 Å, O at 1.1 Å, O at 1.7 Å", "CuBS₂ ends, before relaxing and in one cell of its face, in S, B at 0.3 Å, S at 0.9 Å, B at 1.4 Å"], "other_endings": null, "bonding": "shortest distance across 1.33 Å (B–O, the film's atom first); contacts within 1.17 times their covalent radii and 0.7 Å of both atoms' shortest: B–O 3.8 per nm² at 1.33–1.40 Å, S–Si 3.8 per nm² at 2.14–2.15 Å", "structure": {"cell_A": [[4.874, 0.0, 0.0], [0.0, 10.766, 0.0], [0.0, 0.0, 56.0]], "symbols": "O O Si Si O O O Si O O O Si Si O O O Si O O O Si Si O O O Si O O O Si Si O O O Si O O O Si Si O O O Si O O O Si Si O O O Si O O O Si Si O O O Si O O O Si Si O O O Si O O O Si Si O O O Si O O O Si Si O O O Si O Cu S Cu S B S B S Cu S Cu S B S B S Cu S Cu S B S B S Cu S Cu S B S B S Cu S Cu S B S B S Cu S Cu S B S B S Cu S Cu S B S B S Cu S Cu S B S B S Cu S Cu S B S B S Cu S Cu S B S B S", "substrate_atoms": 90, "positions_from_the_learned_potential_A": [[0.98, 3.95, 7.01], [2.75, 0.76, 7.25], [3.84, 1.58, 8.02], [1.47, 10.55, 7.8], [0.41, 1.03, 8.11], [3.56, 2.8, 8.96], [1.97, 4.86, 9.36], [2.64, 3.59, 10.06], [1.63, 2.47, 10.63], [3.57, 4.16, 11.25], [4.53, 1.18, 11.77], [1.13, 1.8, 12.01], [3.57, 0.0, 12.32], [2.09, 0.6, 12.54], [1.11, 2.98, 13.11], [4.11, 4.78, 13.71], [0.17, 3.59, 14.28], [4.11, 2.4, 14.84], [1.11, 4.19, 15.44], [2.09, 1.19, 16.01], [3.57, 1.79, 16.24], [1.13, 0.0, 16.54], [4.53, 0.6, 16.76], [3.54, 2.98, 17.33], [1.67, 4.78, 17.93], [2.61, 3.59, 18.5], [1.67, 2.4, 19.06], [3.54, 4.19, 19.66], [4.53, 1.19, 20.23], [1.13, 1.79, 20.46], [3.57, 0.0, 20.76], [2.09, 0.6, 20.98], [1.11, 2.98, 21.55], [4.16, 4.83, 22.15], [0.18, 3.61, 22.7], [4.07, 2.42, 23.19], [1.12, 4.16, 23.9], [2.15, 1.4, 24.75], [3.7, 1.83, 24.64], [1.23, 0.08, 24.88], [4.56, 0.52, 24.99], [4.1, 3.01, 25.68], [2.3, 4.82, 26.23], [3.38, 3.81, 26.88], [2.56, 2.62, 27.66], [0.98, 9.33, 7.01], [2.75, 6.14, 7.25], [3.84, 6.97, 8.02], [1.47, 5.16, 7.8], [0.41, 6.41, 8.11], [3.56, 8.18, 8.96], [1.97, 10.25, 9.36], [2.64, 8.97, 10.06], [1.63, 7.85, 10.63], [3.57, 9.54, 11.25], [4.53, 6.56, 11.77], [1.13, 7.18, 12.01], [3.57, 5.38, 12.32], [2.09, 5.99, 12.54], [1.11, 8.37, 13.11], [4.11, 10.16, 13.71], [0.17, 8.97, 14.28], [4.11, 7.78, 14.84], [1.11, 9.58, 15.44], [2.09, 6.57, 16.01], [3.57, 7.18, 16.24], [1.13, 5.38, 16.54], [4.53, 5.99, 16.76], [3.54, 8.37, 17.33], [1.67, 10.16, 17.93], [2.61, 8.97, 18.5], [1.67, 7.78, 19.06], [3.54, 9.58, 19.66], [4.53, 6.57, 20.23], [1.13, 7.18, 20.46], [3.57, 5.38, 20.76], [2.09, 5.99, 20.98], [1.11, 8.37, 21.55], [4.13, 10.16, 22.14], [0.31, 9.1, 22.74], [4.37, 8.14, 23.77], [1.43, 9.88, 23.61], [2.51, 6.36, 24.17], [3.75, 7.14, 24.86], [1.47, 5.36, 24.91], [0.09, 6.14, 25.33], [3.04, 7.86, 26.16], [1.51, 10.01, 26.22], [2.01, 8.74, 27.05], [0.69, 8.02, 27.71], [4.26, 10.46, 48.85], [2.53, 0.86, 48.99], [1.64, 7.57, 48.03], [0.74, 9.56, 47.5], [1.94, 0.38, 47.23], [3.37, 7.39, 46.65], [4.33, 9.04, 46.12], [3.13, 10.56, 45.79], [1.87, 6.95, 45.04], [0.44, 8.62, 44.49], [1.86, 10.28, 43.94], [3.12, 6.68, 43.19], [4.34, 8.2, 42.87], [3.38, 9.85, 42.32], [4.34, 0.74, 41.78], [0.68, 7.64, 41.46], [1.87, 9.42, 40.71], [0.45, 0.34, 40.16], [4.3, 7.41, 39.6], [3.12, 9.2, 38.85], [4.34, 10.71, 38.53], [0.95, 6.98, 37.98], [1.9, 8.64, 37.44], [0.68, 10.15, 37.12], [4.3, 6.55, 36.37], [2.89, 8.24, 35.81], [4.3, 9.93, 35.26], [0.69, 6.33, 34.51], [1.9, 7.84, 34.19], [0.95, 9.5, 33.64], [1.91, 0.38, 33.1], [3.11, 7.26, 32.79], [4.25, 9.05, 32.11], [2.94, 10.76, 31.5], [1.93, 6.99, 30.93], [0.75, 8.8, 30.36], [1.93, 10.24, 29.93], [3.36, 6.69, 29.23], [4.7, 8.14, 28.81], [3.27, 9.68, 28.53], [1.83, 5.08, 48.85], [0.1, 6.24, 48.99], [4.08, 2.19, 48.03], [3.18, 4.18, 47.5], [4.38, 5.76, 47.23], [0.93, 2.01, 46.65], [1.89, 3.65, 46.12], [0.7, 5.18, 45.79], [4.31, 1.57, 45.04], [2.88, 3.23, 44.49], [4.3, 4.9, 43.94], [0.69, 1.3, 43.19], [1.9, 2.82, 42.87], [0.95, 4.47, 42.32], [1.9, 6.13, 41.78], [3.12, 2.26, 41.46], [4.3, 4.04, 40.71], [2.89, 5.73, 40.16], [1.86, 2.03, 39.6], [0.69, 3.81, 38.85], [1.9, 5.33, 38.53], [3.38, 1.6, 37.98], [4.34, 3.26, 37.44], [3.12, 4.77, 37.12], [1.87, 1.17, 36.37], [0.45, 2.86, 35.81], [1.86, 4.54, 35.26], [3.12, 0.95, 34.51], [4.34, 2.46, 34.19], [3.38, 4.12, 33.64], [4.35, 5.76, 33.07], [0.67, 1.88, 32.78], [1.75, 3.7, 32.11], [0.4, 5.36, 31.37], [4.38, 1.66, 30.83], [3.0, 3.43, 30.29], [4.12, 5.01, 29.7], [0.99, 1.02, 29.22], [2.23, 2.41, 28.93], [0.12, 4.42, 28.14]], "relaxed_positions_A": [[0.98, 3.95, 7.01], [2.75, 0.76, 7.25], [3.84, 1.58, 8.02], [1.47, 10.55, 7.8], [0.41, 1.03, 8.11], [3.56, 2.8, 8.96], [1.97, 4.86, 9.36], [2.64, 3.59, 10.06], [1.63, 2.47, 10.63], [3.57, 4.16, 11.25], [4.53, 1.18, 11.77], [1.13, 1.8, 12.01], [3.57, 0.0, 12.32], [2.09, 0.6, 12.54], [1.11, 2.98, 13.11], [4.11, 4.78, 13.71], [0.17, 3.59, 14.28], [4.11, 2.4, 14.84], [1.11, 4.19, 15.44], [2.09, 1.19, 16.01], [3.57, 1.79, 16.24], [1.13, 0.0, 16.54], [4.53, 0.6, 16.76], [3.54, 2.98, 17.33], [1.67, 4.78, 17.93], [2.61, 3.59, 18.5], [1.67, 2.4, 19.06], [3.54, 4.19, 19.66], [4.53, 1.19, 20.23], [1.13, 1.79, 20.46], [3.57, 0.0, 20.76], [2.09, 0.6, 20.98], [1.11, 2.98, 21.55], [4.16, 4.82, 22.15], [0.19, 3.61, 22.71], [4.07, 2.42, 23.2], [1.13, 4.17, 23.9], [2.15, 1.41, 24.75], [3.7, 1.84, 24.66], [1.23, 0.08, 24.89], [4.56, 0.52, 24.98], [4.11, 3.01, 25.68], [2.31, 4.81, 26.23], [3.4, 3.8, 26.9], [2.56, 2.61, 27.66], [0.98, 9.33, 7.01], [2.75, 6.14, 7.25], [3.84, 6.97, 8.02], [1.47, 5.16, 7.8], [0.41, 6.41, 8.11], [3.56, 8.18, 8.96], [1.97, 10.25, 9.36], [2.64, 8.97, 10.06], [1.63, 7.85, 10.63], [3.57, 9.54, 11.25], [4.53, 6.56, 11.77], [1.13, 7.18, 12.01], [3.57, 5.38, 12.32], [2.09, 5.99, 12.54], [1.11, 8.37, 13.11], [4.11, 10.16, 13.71], [0.17, 8.97, 14.28], [4.11, 7.78, 14.84], [1.11, 9.58, 15.44], [2.09, 6.57, 16.01], [3.57, 7.18, 16.24], [1.13, 5.38, 16.54], [4.53, 5.99, 16.76], [3.54, 8.37, 17.33], [1.67, 10.16, 17.93], [2.61, 8.97, 18.5], [1.67, 7.78, 19.06], [3.54, 9.58, 19.66], [4.53, 6.57, 20.23], [1.13, 7.18, 20.46], [3.57, 5.38, 20.76], [2.09, 5.99, 20.98], [1.11, 8.37, 21.55], [4.12, 10.15, 22.14], [0.31, 9.11, 22.75], [4.38, 8.14, 23.77], [1.44, 9.91, 23.59], [2.54, 6.34, 24.17], [3.77, 7.14, 24.87], [1.49, 5.36, 24.92], [0.12, 6.15, 25.33], [3.05, 7.86, 26.15], [1.51, 9.99, 26.2], [2.02, 8.74, 27.06], [0.69, 8.02, 27.7], [4.26, 10.48, 48.86], [2.53, 0.88, 48.99], [1.63, 7.58, 48.03], [0.74, 9.58, 47.51], [1.94, 0.39, 47.24], [3.37, 7.41, 46.66], [4.32, 9.05, 46.12], [3.13, 10.57, 45.8], [1.87, 6.97, 45.04], [0.44, 8.63, 44.5], [1.86, 10.3, 43.94], [3.12, 6.7, 43.19], [4.33, 8.21, 42.87], [3.38, 9.87, 42.33], [4.34, 0.76, 41.79], [0.68, 7.65, 41.47], [1.86, 9.43, 40.71], [0.45, 0.36, 40.16], [4.3, 7.43, 39.6], [3.12, 9.21, 38.85], [4.33, 10.73, 38.53], [0.94, 7.0, 37.99], [1.9, 8.66, 37.45], [0.68, 10.17, 37.12], [4.3, 6.56, 36.37], [2.89, 8.25, 35.82], [4.3, 9.94, 35.26], [0.68, 6.34, 34.51], [1.9, 7.86, 34.19], [0.94, 9.51, 33.65], [1.9, 0.39, 33.11], [3.11, 7.27, 32.79], [4.26, 9.06, 32.11], [2.93, 10.75, 31.5], [1.92, 6.97, 30.92], [0.74, 8.79, 30.36], [1.92, 10.24, 29.95], [3.37, 6.68, 29.23], [4.72, 8.13, 28.81], [3.27, 9.68, 28.53], [1.82, 5.09, 48.86], [0.09, 6.26, 48.99], [4.07, 2.2, 48.03], [3.17, 4.2, 47.51], [4.38, 5.77, 47.24], [0.93, 2.02, 46.66], [1.89, 3.67, 46.12], [0.69, 5.19, 45.8], [4.3, 1.59, 45.04], [2.87, 3.25, 44.5], [4.3, 4.91, 43.94], [0.68, 1.31, 43.19], [1.9, 2.83, 42.87], [0.94, 4.48, 42.33], [1.9, 6.14, 41.79], [3.12, 2.27, 41.47], [4.3, 4.05, 40.71], [2.89, 5.74, 40.16], [1.86, 2.04, 39.6], [0.68, 3.83, 38.85], [1.9, 5.34, 38.53], [3.38, 1.62, 37.99], [4.34, 3.27, 37.45], [3.12, 4.78, 37.12], [1.86, 1.18, 36.37], [0.45, 2.87, 35.82], [1.86, 4.56, 35.26], [3.12, 0.96, 34.51], [4.33, 2.48, 34.19], [3.38, 4.13, 33.65], [4.34, 5.77, 33.07], [0.66, 1.89, 32.78], [1.76, 3.71, 32.12], [0.4, 5.35, 31.38], [4.36, 1.64, 30.84], [3.0, 3.42, 30.3], [4.12, 4.99, 29.73], [0.99, 1.02, 29.24], [2.23, 2.41, 28.94], [0.14, 4.4, 28.17]], "largest_force_eV_per_A": 0.032}, "notes_on_the_results": {"warnings": ["The crystals have begun to react or mix, and the values include that. These atoms have lost at least half of their shortest bonds to their own crystal, and are bonded to the other: 1 S of CuBS₂ (from B to Si).", "The pairs of endings don't all have the same shares of the elements at their interfaces. Between those that differ, the true order depends on the elements' chemical potentials, which the ranking leaves out.", "The comparison with measurements ranked the pairs of endings by their works of separation less the learned potential's costs of cutting their faces, and wasn't repeated with this ranking."], "why_null": "Values of bare_ionisation_energy_eV, bare_electron_affinity_eV, work_of_separation_J_per_m2, interface_dipole_eV and other_endings that aren't known to be sound are left out."}, "run_times": ["structure search with the learned potential PET-MAD and D3 (170 atoms): 841 s on 16 vCPUs (AMD EPYC).", "r²SCAN+rVV10 potentials and edges of a bulk crystal in our DFT code, 2 runs (8 to 9 atoms): 5 to 8 s each on 16 vCPUs (AMD EPYC).", "HSE06 band edges of a bulk crystal in our DFT code, 2 runs (8 to 9 atoms): 9 to 16 s each on 16 vCPUs (AMD EPYC).", "r²SCAN+rVV10 relaxation of a slab in our DFT code, 7 runs (80 to 170 atoms): 49 to 466 s each on 16 vCPUs (AMD EPYC, Intel Xeon).", "r²SCAN+rVV10 single point of a slab in our DFT code, 7 runs (80 to 170 atoms): 30 to 195 s each on 16 vCPUs (AMD EPYC).", "r²SCAN+rVV10 single points of two or three slabs that differ in their far faces, for the ranking, in our DFT code (45 to 54 atoms): 67 s on 16 vCPUs (Intel Xeon).", "HSE06 band edges of SiO₂, at listed points and over the zone, in our DFT code (9 atoms): 8 s on 16 vCPUs (AMD EPYC).", "HSE06 band edges of CuBS₂, at listed points and over the zone, in our DFT code (8 atoms): 13 s on 16 vCPUs (Intel Xeon)."]}